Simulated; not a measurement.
{"material": "Cmcm InPO₄(010) on P-3m1 CaMg₂N₂(10-11)", "family": "junctions of semiconductors and insulators", "design": {"substrate": "CaMg2N2", "film": "InPO4", "fit": 1}, "method": "One abrupt interface between two stoichiometric slabs in vacuum, at 0 K, with the film strained to the substrate. Indices are on the axes of each space group's standard setting. Each crystal was relaxed beforehand in r²SCAN+rVV10 in VASP. The learned potential PET-MAD ranked its faces and endings, and with D3 chose the arrangement, and but for magnetic metals and some other magnets set the film's thinning and inner displacements and each slab's far face, which DFT holds as they are. r²SCAN+rVV10 in our DFT code (PAW, 480 eV, dipole correction) relaxed up to 6 Å on each side of the interface, and the same atoms of each slab alone, for up to three pairs of endings. The values are those of the pair with the highest work of separation less the cost of its two cuts, which is the potential's less what the bare slabs gain in DFT. Band edges are those of the unstrained bulk crystals in HSE06, plus any spin–orbit shift from r²SCAN in VASP, lined up by the atoms' potentials in each slab's middle, and followed to the interface along any field there.", "check_against_measurements": {"summary": "The valence offsets were compared with published measurements on 103 pairs, whatever face was measured, and the conduction offsets on 40, many of them derived from measured gaps. They were 0.91 and 0.93 eV off (root mean square). Half of the valence offsets were within 0.38 eV, but 19 missed by over 1 eV, and the worst by 3.9 eV. Sorted afterwards, those with a face that is said to be made neutral by a partly filled plane, or with a warning of a field, did no better than predicting no change, and those with a gap of over 6 eV were about 1.2 eV off. The work and the dipole are unchecked. About a fifth of the library was added after this comparison: most of its magnets, ordered alloys and semimetals, every crystal of over 24 atoms, and those with Pr, Nd or a noble gas.", "properties": {"valence offset": {"bar": "missed, with a mean error in a change of 0.92 eV, against a bar of 0.35 and 1.76 for predicting no change", "least_change_taken_as_resolved": "0.95 eV"}, "conduction offset": {"bar": "missed, with a mean error in a change of 0.70 eV, against a bar of 0.35 and 1.42 for predicting no change", "least_change_taken_as_resolved": "0.95 eV"}}}, "warnings": ["Nothing tests how far the two crystals would react in time, or whether this interface could be grown. Other faces, endings or oxygen contents can give very different values."], "caution": "Some of these results are doubtful; see the notes after them.", "substrate": {"formula": "CaMg2N2", "space_group": "P-3m1", "lattice_lengths_A": [3.523, 3.523, 6.041], "face": "(10-11)", "cells_in_the_ending": 1, "outer_planes_before_relaxing": "Mg, CaN at 0.7 Å, N at 1.0 Å, Mg at 1.7 Å", "on_the_relaxed_bare_face": "each element's outermost atom lies at a depth of 0.0 Å for Mg, 0.5 Å for N and 0.6 Å for Ca", "hse06_gap_eV": 3.31, "r2scan_rvv10_gap_without_spin_orbit_coupling_eV": 2.78, "spin_orbit_coupling_included": false, "bare_ionisation_energy_eV": 3.79, "bare_electron_affinity_eV": 0.49}, "film": {"formula": "InPO4", "space_group": "Cmcm", "lattice_lengths_A": [5.329, 7.944, 6.783], "face": "(010)", "cells_in_the_ending": 1, "outer_planes_before_relaxing": "O₂, P at 0.8 Å, In₂O₂ at 1.8 Å, O₂ at 2.2 Å", "on_the_relaxed_bare_face": "each element's outermost atom lies at a depth of 0.0 Å for O, 1.0 Å for P and 2.0 Å for In", "note": "The lattice lengths are the unstrained crystal's, and the bare levels the strained film's.", "hse06_gap_eV": 4.53, "r2scan_rvv10_gap_without_spin_orbit_coupling_eV": 3.34, "spin_orbit_coupling_included": true, "bare_ionisation_energy_eV": 10.02, "bare_electron_affinity_eV": 5.49}, "fit": "2 cells of InPO₄(010) on 3 of CaMg₂N₂(10-11), with [101] along [1-10-1], in 71.5 Å² and 225 atoms; the film is strained by −0.2% and −0.8% in the plane and +0.2% along its normal", "values": {"valence_offset_eV": -2.59, "conduction_offset_eV": -1.37, "work_of_separation_J_per_m2": 1.17, "shortest_distance_across_A": 1.96, "interface_dipole_eV": 3.63, "alignment": "staggered (type II), with the lower conduction edge in InPO₄ and the higher valence edge in CaMg₂N₂"}, "standard_errors": {}, "definitions": {"valence_offset_eV": "The film's valence edge less the substrate's.", "conduction_offset_eV": "The film's conduction edge less the substrate's.", "work_of_separation_J_per_m2": "The energy to part the interface into two relaxed slabs, with the film still strained.", "shortest_distance_across_A": "The shortest distance between an atom of the substrate and one of the film.", "interface_dipole_eV": "How far joining raises the film's levels against the substrate's, from where a common vacuum level puts them."}, "search": ["the learned potential PET-MAD, with D3's dispersion, relaxed 32 placings, and has a work of separation of 1.29 J/m² for this one", "CaMg₂N₂ ends, before relaxing and in one cell of its face, in Mg, CaN at 0.7 Å, N at 1.0 Å, Mg at 1.7 Å", "InPO₄ ends, before relaxing and in one cell of its face, in O₂, P at 0.8 Å, In₂O₂ at 1.8 Å, O₂ at 2.2 Å"], "other_endings": [], "bonding": "shortest distance across 1.96 Å (O–Mg, the film's atom first); contacts within 1.17 times their covalent radii and 0.7 Å of both atoms' shortest: O–Mg 2.8 per nm² at 1.96–2.00 Å, O–Ca 5.6 per nm² at 2.36–2.64 Å, In–Mg 1.4 per nm² at 3.16 Å", "structure": {"cell_A": [[-5.285, -6.768, 0.0], [5.285, -6.768, 0.0], [0.0, 0.0, 53.76]], "symbols": "Mg N Ca N Mg Mg N Ca N Mg Mg N Ca N Mg Mg N Ca N Mg Mg N Ca N Mg Mg N Ca N Mg Mg N Ca N Mg Mg N Ca N Mg Mg N Ca N Mg Mg N Ca N Mg Mg N Ca N Mg Mg N Ca N Mg Mg N Ca N Mg Mg N Ca N Mg Mg N Ca N Mg Mg N Ca N Mg Mg N Ca N Mg Mg N Ca N Mg Mg N Ca N Mg Mg N Ca N Mg Mg N Ca N Mg O O P O O In In O O P O O O O P O O In In O O P O O O O P O O In In O O P O O O O P O O In In O O P O O O O P O O In In O O P O O O O P O O In In O O P O O O O P O O In In O O P O O O O P O O In In O O P O O O O P O O In In O O P O O O O P O O In In O O P O O", "substrate_atoms": 105, "positions_from_the_learned_potential_A": [[-1.77, -4.42, 7.18], [-0.0, -3.47, 7.72], [3.53, -8.19, 7.82], [-1.76, -6.39, 8.15], [-0.0, -5.45, 8.81], [-0.0, -2.97, 9.77], [3.52, -8.79, 10.43], [-0.0, -0.13, 10.63], [-0.0, -4.98, 10.85], [-1.76, -4.02, 11.47], [3.52, -8.36, 12.51], [0.0, -0.64, 13.17], [0.0, -5.5, 13.35], [-1.76, -3.6, 13.53], [0.0, -2.64, 14.18], [-0.0, -0.22, 15.24], [0.0, -6.03, 15.89], [-1.76, -4.13, 16.07], [-0.0, -2.22, 16.25], [3.52, -8.04, 16.91], [-0.0, -5.61, 17.96], [-1.76, -4.65, 18.62], [0.0, -2.75, 18.79], [3.52, -7.62, 18.97], [-1.76, -6.66, 19.63], [-1.76, -4.25, 20.72], [0.01, -3.25, 21.28], [3.52, -8.13, 21.54], [-1.77, -6.21, 21.7], [0.03, -5.34, 22.42], [0.03, -2.84, 23.34], [3.56, -8.63, 23.93], [-1.74, -6.88, 24.49], [0.03, -4.72, 24.4], [-1.71, -3.78, 25.12], [1.76, -4.42, 7.18], [-1.76, -10.24, 7.72], [-3.52, -8.19, 7.82], [1.76, -6.39, 8.15], [3.52, -5.45, 8.81], [-1.76, -9.74, 9.77], [-3.52, -8.79, 10.43], [-1.76, -6.9, 10.63], [3.52, -4.98, 10.85], [1.76, -4.02, 11.47], [-3.52, -8.36, 12.51], [-1.76, -7.4, 13.17], [3.52, -5.5, 13.35], [1.76, -3.6, 13.53], [-1.76, -9.41, 14.18], [-1.76, -6.98, 15.24], [3.52, -6.03, 15.89], [1.76, -4.13, 16.07], [-1.76, -8.99, 16.25], [-3.52, -8.04, 16.91], [3.52, -5.61, 17.96], [1.76, -4.65, 18.62], [-1.76, -9.52, 18.79], [-3.52, -7.62, 18.97], [1.76, -6.66, 19.63], [1.77, -4.23, 20.69], [-1.77, -10.0, 21.25], [-3.52, -8.1, 21.54], [1.75, -6.21, 21.63], [3.48, -5.4, 22.44], [-1.76, -9.63, 23.3], [-3.5, -8.63, 24.0], [1.61, -6.93, 24.74], [3.51, -4.77, 24.37], [1.8, -3.78, 25.09], [-0.0, -11.19, 7.18], [1.76, -10.24, 7.72], [0.0, -8.19, 7.82], [-0.0, -13.15, 8.15], [-3.53, -5.45, 8.81], [1.76, -9.74, 9.77], [0.0, -8.79, 10.43], [1.76, -6.9, 10.63], [-3.52, -4.98, 10.85], [-0.0, -10.79, 11.47], [0.0, -8.36, 12.51], [1.76, -7.4, 13.17], [-3.52, -5.5, 13.35], [0.0, -10.37, 13.53], [1.76, -9.41, 14.18], [1.76, -6.98, 15.24], [-3.52, -6.03, 15.89], [0.0, -10.89, 16.07], [1.76, -8.99, 16.25], [0.0, -8.04, 16.91], [-3.52, -5.61, 17.96], [0.0, -11.42, 18.62], [1.76, -9.52, 18.79], [-0.0, -7.62, 18.97], [0.0, -13.43, 19.63], [-0.01, -11.01, 20.72], [1.77, -10.05, 21.3], [0.02, -8.11, 21.52], [-0.0, -12.99, 21.68], [-3.55, -5.33, 22.48], [1.79, -9.61, 23.37], [0.02, -8.67, 23.83], [-0.09, -0.14, 24.6], [-3.52, -4.74, 24.51], [-0.06, -10.56, 25.08], [-0.25, -10.71, 45.94], [4.43, -6.44, 46.58], [-0.77, -12.12, 45.59], [3.04, -5.21, 44.89], [0.28, -12.46, 44.42], [1.41, -3.74, 44.55], [-3.39, -7.0, 44.3], [0.4, -8.62, 44.22], [-2.18, -8.74, 44.33], [-0.92, -8.68, 43.37], [-0.88, -9.97, 42.57], [-1.02, -7.42, 42.55], [1.75, -4.04, 42.51], [1.72, -6.64, 42.27], [1.73, -5.27, 41.63], [0.46, -11.99, 40.72], [2.99, -5.22, 40.72], [-0.92, -10.29, 40.49], [-0.92, -6.91, 40.48], [-2.29, -8.6, 40.25], [0.46, -8.6, 40.25], [-3.56, -8.6, 39.33], [1.72, -3.13, 38.55], [-3.56, -7.3, 38.55], [-0.92, -10.69, 38.44], [4.37, -6.52, 38.43], [-0.92, -11.99, 37.66], [3.1, -5.22, 36.74], [0.35, -11.98, 36.74], [1.73, -3.53, 36.5], [-3.56, -6.91, 36.5], [0.35, -8.6, 36.26], [-2.18, -8.6, 36.26], [-0.92, -8.6, 35.35], [-0.92, -9.9, 34.57], [-0.92, -7.3, 34.57], [1.72, -3.92, 34.45], [1.73, -6.52, 34.45], [1.72, -5.22, 33.68], [0.46, -11.99, 32.76], [2.99, -5.22, 32.76], [-0.92, -10.29, 32.52], [-0.92, -6.91, 32.52], [-2.29, -8.6, 32.28], [0.46, -8.6, 32.28], [-3.56, -8.62, 31.34], [1.72, -3.05, 30.43], [-3.58, -7.29, 30.59], [-0.87, -10.53, 30.43], [4.51, -6.32, 30.47], [-0.82, -11.82, 29.65], [3.21, -5.13, 28.72], [0.47, -11.81, 28.7], [1.81, -3.43, 28.19], [-3.65, -6.86, 28.61], [0.59, -8.47, 28.32], [-1.98, -8.1, 28.11], [-0.66, -8.38, 27.33], [-0.74, -9.78, 26.76], [-0.38, -7.23, 26.38], [-0.25, -3.94, 45.94], [-0.86, -6.44, 46.58], [-0.77, -5.36, 45.59], [-2.24, -5.21, 44.89], [0.28, -5.69, 44.42], [1.41, -10.51, 44.55], [1.9, -7.0, 44.3], [0.4, -1.86, 44.22], [3.1, -8.74, 44.33], [-0.92, -1.92, 43.37], [-0.88, -3.2, 42.57], [4.26, -7.42, 42.55], [1.75, -10.81, 42.51], [-3.56, -6.64, 42.27], [-3.56, -5.27, 41.63], [0.46, -5.22, 40.72], [-2.29, -5.22, 40.72], [-0.92, -3.53, 40.49], [4.37, -6.91, 40.48], [2.99, -8.6, 40.25], [0.46, -1.83, 40.25], [1.72, -8.6, 39.33], [1.72, -9.9, 38.55], [1.73, -7.3, 38.55], [-0.92, -3.92, 38.44], [-0.92, -6.52, 38.43], [-0.92, -5.22, 37.66], [-2.18, -5.22, 36.74], [0.35, -5.22, 36.74], [1.73, -10.29, 36.5], [1.72, -6.91, 36.5], [0.35, -1.83, 36.26], [3.1, -8.6, 36.26], [-0.92, -1.83, 35.35], [-0.92, -3.13, 34.57], [4.37, -7.3, 34.57], [1.72, -10.69, 34.45], [-3.56, -6.52, 34.45], [-3.56, -5.22, 33.68], [0.46, -5.22, 32.76], [-2.29, -5.22, 32.76], [-0.92, -3.53, 32.52], [4.37, -6.91, 32.52], [2.99, -8.6, 32.28], [0.46, -1.83, 32.28], [1.72, -8.54, 31.41], [1.72, -9.81, 30.59], [1.72, -7.17, 30.77], [-0.96, -3.96, 30.43], [-0.96, -6.53, 30.46], [-0.91, -5.25, 29.65], [-2.19, -5.22, 28.67], [0.33, -5.28, 28.72], [2.01, -10.14, 28.61], [1.81, -6.74, 28.76], [0.02, -0.92, 27.24], [3.39, -8.3, 28.88], [3.84, -8.2, 27.4], [-1.74, -2.89, 26.93], [2.86, -7.19, 26.75]], "relaxed_positions_A": [[-1.77, -4.42, 7.18], [-0.0, -3.47, 7.72], [3.53, -8.19, 7.82], [-1.76, -6.39, 8.15], [-0.0, -5.45, 8.81], [-0.0, -2.97, 9.77], [3.52, -8.79, 10.43], [-0.0, -0.13, 10.63], [-0.0, -4.98, 10.85], [-1.76, -4.02, 11.47], [3.52, -8.36, 12.51], [0.0, -0.64, 13.17], [0.0, -5.5, 13.35], [-1.76, -3.6, 13.53], [0.0, -2.64, 14.18], [0.0, -0.22, 15.24], [0.0, -6.03, 15.89], [-1.76, -4.13, 16.07], [0.0, -2.22, 16.25], [3.52, -8.04, 16.91], [0.0, -5.61, 17.96], [-1.76, -4.65, 18.62], [0.0, -2.75, 18.79], [3.52, -7.62, 18.97], [-1.76, -6.66, 19.63], [-1.76, -4.25, 20.72], [0.01, -3.25, 21.29], [3.52, -8.13, 21.53], [-1.76, -6.23, 21.72], [0.03, -5.33, 22.42], [0.03, -2.83, 23.34], [3.56, -8.63, 23.95], [-1.72, -6.87, 24.49], [0.04, -4.71, 24.4], [-1.71, -3.79, 25.15], [1.76, -4.42, 7.18], [-1.76, -10.24, 7.72], [-3.52, -8.19, 7.82], [1.76, -6.39, 8.15], [3.52, -5.45, 8.81], [-1.76, -9.74, 9.77], [-3.52, -8.79, 10.43], [-1.76, -6.9, 10.63], [3.52, -4.98, 10.85], [1.76, -4.02, 11.47], [-3.52, -8.36, 12.51], [-1.76, -7.4, 13.17], [3.52, -5.5, 13.35], [1.76, -3.6, 13.53], [-1.76, -9.41, 14.18], [-1.76, -6.98, 15.24], [3.52, -6.03, 15.89], [1.76, -4.13, 16.07], [-1.76, -8.99, 16.25], [-3.52, -8.04, 16.91], [3.52, -5.61, 17.96], [1.76, -4.65, 18.62], [-1.76, -9.52, 18.79], [-3.52, -7.62, 18.97], [1.76, -6.66, 19.63], [1.77, -4.23, 20.7], [-1.77, -10.0, 21.26], [-3.53, -8.1, 21.52], [1.75, -6.24, 21.65], [3.5, -5.4, 22.45], [-1.78, -9.63, 23.3], [-3.5, -8.61, 24.0], [1.64, -6.89, 24.73], [3.49, -4.76, 24.38], [1.79, -3.75, 25.14], [-0.0, -11.19, 7.18], [1.76, -10.24, 7.72], [0.0, -8.19, 7.82], [-0.0, -13.15, 8.15], [-3.53, -5.45, 8.81], [1.76, -9.74, 9.77], [0.0, -8.79, 10.43], [1.76, -6.9, 10.63], [-3.52, -4.98, 10.85], [-0.0, -10.79, 11.47], [0.0, -8.36, 12.51], [1.76, -7.4, 13.17], [-3.52, -5.5, 13.35], [0.0, -10.37, 13.53], [1.76, -9.41, 14.18], [1.76, -6.98, 15.24], [-3.52, -6.03, 15.89], [0.0, -10.89, 16.07], [1.76, -8.99, 16.25], [0.0, -8.04, 16.91], [-3.52, -5.61, 17.96], [0.0, -11.42, 18.62], [1.76, -9.52, 18.79], [0.0, -7.62, 18.97], [0.0, -13.43, 19.63], [-0.01, -11.01, 20.72], [1.76, -10.04, 21.32], [0.01, -8.12, 21.51], [-0.0, -13.01, 21.69], [-3.54, -5.34, 22.48], [1.8, -9.61, 23.38], [0.01, -8.68, 23.84], [-0.04, -0.15, 24.62], [-3.52, -4.76, 24.52], [-0.07, -10.57, 25.11], [-0.25, -10.66, 45.95], [4.43, -6.4, 46.59], [-0.77, -12.08, 45.61], [3.04, -5.17, 44.9], [0.28, -12.41, 44.43], [1.41, -3.69, 44.56], [-3.39, -6.96, 44.31], [0.4, -8.58, 44.24], [-2.18, -8.69, 44.34], [-0.92, -8.64, 43.38], [-0.88, -9.93, 42.58], [-1.02, -7.37, 42.56], [1.75, -4.0, 42.52], [1.72, -6.59, 42.28], [1.73, -5.22, 41.64], [0.46, -11.94, 40.73], [2.99, -5.17, 40.73], [-0.92, -10.25, 40.5], [-0.92, -6.86, 40.5], [-2.29, -8.56, 40.26], [0.46, -8.56, 40.26], [-3.56, -8.56, 39.34], [1.72, -3.09, 38.57], [-3.56, -7.26, 38.56], [-0.92, -10.64, 38.45], [4.37, -6.47, 38.44], [-0.92, -11.94, 37.67], [3.1, -5.17, 36.75], [0.35, -11.94, 36.75], [1.73, -3.48, 36.52], [-3.56, -6.86, 36.51], [0.35, -8.56, 36.28], [-2.18, -8.56, 36.28], [-0.92, -8.56, 35.36], [-0.92, -9.86, 34.58], [-0.92, -7.26, 34.58], [1.72, -3.87, 34.47], [1.73, -6.47, 34.46], [1.72, -5.17, 33.69], [0.46, -11.94, 32.77], [2.99, -5.17, 32.77], [-0.92, -10.25, 32.53], [-0.92, -6.86, 32.53], [-2.29, -8.56, 32.29], [0.46, -8.56, 32.29], [-3.56, -8.59, 31.35], [1.72, -3.07, 30.51], [-3.59, -7.3, 30.55], [-0.85, -10.51, 30.46], [4.49, -6.3, 30.51], [-0.83, -11.8, 29.68], [3.21, -5.09, 28.75], [0.47, -11.8, 28.74], [1.79, -3.36, 28.27], [-3.65, -6.86, 28.55], [0.61, -8.45, 28.33], [-1.94, -8.05, 28.14], [-0.64, -8.35, 27.34], [-0.74, -9.75, 26.76], [-0.35, -7.22, 26.38], [-0.25, -3.9, 45.95], [-0.86, -6.4, 46.59], [-0.77, -5.31, 45.61], [-2.24, -5.17, 44.9], [0.28, -5.64, 44.43], [1.41, -10.46, 44.56], [1.9, -6.96, 44.31], [0.4, -1.81, 44.24], [3.1, -8.69, 44.34], [-0.92, -1.87, 43.38], [-0.88, -3.16, 42.58], [4.26, -7.37, 42.56], [1.75, -10.76, 42.52], [-3.56, -6.59, 42.28], [-3.56, -5.22, 41.64], [0.46, -5.17, 40.73], [-2.29, -5.17, 40.73], [-0.92, -3.48, 40.5], [4.37, -6.86, 40.5], [2.99, -8.56, 40.26], [0.46, -1.79, 40.26], [1.72, -8.56, 39.34], [1.72, -9.86, 38.57], [1.73, -7.26, 38.56], [-0.92, -3.87, 38.45], [-0.92, -6.47, 38.44], [-0.92, -5.17, 37.67], [-2.18, -5.17, 36.75], [0.35, -5.17, 36.75], [1.73, -10.25, 36.52], [1.72, -6.86, 36.51], [0.35, -1.79, 36.28], [3.1, -8.56, 36.28], [-0.92, -1.79, 35.36], [-0.92, -3.09, 34.58], [4.37, -7.26, 34.58], [1.72, -10.64, 34.47], [-3.56, -6.47, 34.46], [-3.56, -5.17, 33.69], [0.46, -5.17, 32.77], [-2.29, -5.17, 32.77], [-0.92, -3.48, 32.53], [4.37, -6.86, 32.53], [2.99, -8.56, 32.29], [0.46, -1.79, 32.29], [1.72, -8.5, 31.41], [1.73, -9.78, 30.6], [1.72, -7.14, 30.75], [-0.96, -3.93, 30.46], [-0.97, -6.5, 30.49], [-0.92, -5.23, 29.67], [-2.19, -5.2, 28.71], [0.32, -5.25, 28.74], [2.0, -10.12, 28.61], [1.82, -6.71, 28.74], [-0.02, -0.9, 27.15], [3.42, -8.26, 28.87], [3.81, -8.18, 27.38], [-1.78, -2.88, 26.93], [2.8, -7.19, 26.76]], "largest_force_eV_per_A": 0.051}, "notes_on_the_results": {"warnings": ["The joined cell has next to no gap in r²SCAN, so the offsets depend on how the states there are filled.", "The joined cell has rearranged, moving an atom of O in InPO₄ by 1.6 Å, and another search could end elsewhere."]}, "run_times": ["structure search with the learned potential PET-MAD and D3 (225 atoms): 1,303 s on 16 vCPUs (AMD EPYC).", "r²SCAN+rVV10 potentials and edges of a bulk crystal in our DFT code, 2 runs (5 to 12 atoms): 5 to 8 s each on 16 vCPUs (AMD EPYC).", "HSE06 band edges of a bulk crystal in our DFT code, 2 runs (5 to 12 atoms): 5 to 18 s each on 16 vCPUs (AMD EPYC).", "r²SCAN+rVV10 relaxation of a slab in our DFT code, 3 runs (105 to 225 atoms): 47 to 675 s each on 16 vCPUs (AMD EPYC, Intel Xeon).", "r²SCAN+rVV10 single point of a slab in our DFT code, 3 runs (105 to 225 atoms): 58 to 775 s each on 16 vCPUs (AMD EPYC, Intel Xeon)."]}